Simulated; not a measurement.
{"formula": "Fr2LiHoBr6", "space_group": "Fm-3m", "property": "effective masses", "method": {"name": "r²SCAN+rVV10 without spin–orbit coupling or phonons, as the bare bands' conductivity masses, averaged over each edge's carriers at 300 K", "program": "Our DFT code and BoltzTraP2 26.3.1", "known_error": "We have no test with 4f electrons in the core, and in our tests against HSE06 with spin–orbit coupling, r²SCAN's mean masses were 8% off for the electrons of 12 semiconductors and 13% off for the holes of nine, which were mostly too light."}, "notes": ["The distance to the next band is the least at one k-point, among the states within 0.1 eV of the edge.", "Spin–orbit coupling on its heavy atoms can change the masses markedly.", "Real 4f levels, which are left out, can lie within the gap, and then take the place of a band edge.", "Spin–orbit coupling splits a degenerate valence top, and in our tests on nine cubic crystals made the holes' density-of-states mass 1.8 times lighter.", "The remaining notes are on the crystal's structure and ground state.", "Nearly all the compounds of Fr from which the hull is built are copies of like elements' compounds, so a missing competing phase is likelier than usual.", "Ho is calculated as trivalent, with its 4f electrons held in the core, so their moment and levels are left out. Its PAW file is pslibrary's, regenerated with an added f projector that was set by agreement with VASP.", "The gap in r²SCAN+rVV10 is usually too narrow, but the 4f levels that are left out, above all Pr's and Tb's, can really lie inside a wide gap, and make the real one narrower still.", "With spin–orbit coupling a gap in r²SCAN+rVV10 is usually too narrow, so it needn't be nearer the real one than the gap without.", "The ground state's values with spin–orbit coupling are our DFT code's without it, plus the changes that VASP finds in r²SCAN, since our DFT code can't add it with our PAW files that hold 4f electrons in the core."], "caution": "The crystal's structure or ground state is in some doubt; see the notes after the results.", "structure": {"cell": {"a": 10.995}, "sites": [["Fr", "8c", 0.25, 0.25, 0.25], ["Li", "4a", 0, 0, 0], ["Ho", "4b", 0.5, 0.5, 0.5], ["Br", "24e", 0.2488, 0, 0]], "relaxed_in": "r²SCAN+rVV10", "starting_structure": "a guess, made by putting other elements into another crystal's structure, with its cell estimated from like compounds, by learned potentials and a fit to DFT's volumes"}, "values": {"electron_mass_mₑ": 1.4, "electron_density_of_states_mass_mₑ": 3.5, "effective_density_of_conduction_states_at_300_K_per_cm3": 1.7e+20, "conduction_bottom_at": "Γ", "distance_to_the_next_conduction_band_eV": 0.0, "hole_mass_mₑ": 1.7, "hole_density_of_states_mass_mₑ": 6.7, "effective_density_of_valence_states_at_300_K_per_cm3": 4.4e+20, "valence_top_at": "Γ", "distance_to_the_next_valence_band_eV": 0.0}, "ground_state": {"method": "r²SCAN+rVV10", "program": "our DFT code", "energy_above_hull_meV_per_atom": 0, "magnetic_order_without_4f_moments": "none"}, "notes_on_the_results": {"notes": ["Three bands meet at the conduction bottom, to within 5 meV.", "Three bands meet at the valence top, to within 5 meV.", "The remaining notes are on the crystal's structure and ground state.", "The ground state's band edges weren't searched for again with spin–orbit coupling, so its gap with that may be too wide."]}, "run_times": {"this_property": ["Our DFT code, r²SCAN+rVV10 single point with band energies, 2 runs (10 atoms, 3×3×3 k-mesh): 23 s (bands at 16 k-points) and 25 s (bands at 25 k-points) on 4 vCPUs (Intel Xeon).", "Our DFT code, r²SCAN+rVV10 single point with band energies, 4 runs (10 atoms, 3×3×3 k-mesh): from 7 s (bands at 76 k-points) to 46 s (bands at 320 k-points) on 16 vCPUs, summing to 1.7 min.", "BoltzTraP2, band interpolation and Boltzmann transport (10 atoms, 9 bands, 251 irreducible k-points): 9 s on 4 vCPUs (AMD EPYC).", "Together these used 31 vCPU-minutes."]}}